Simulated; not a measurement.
{"material": "I4/mmm Ca₄As₂O(001) on Pm-3m KMgF₃(100)", "family": "junctions of semiconductors and insulators", "design": {"substrate": "KMgF3", "film": "Ca4As2O", "fit": 1}, "method": "One abrupt interface between two stoichiometric slabs in vacuum, at 0 K, with the film strained to the substrate. Indices are on the axes of each space group's standard setting. Each crystal was relaxed beforehand in r²SCAN+rVV10 in VASP. The learned potential PET-MAD ranked its faces and endings, and with D3 chose the arrangement, and but for magnetic metals and some other magnets set the film's thinning and inner displacements and each slab's far face, which DFT holds as they are. r²SCAN+rVV10 in our DFT code (PAW, 480 eV, dipole correction) relaxed up to 6 Å on each side of the interface, and the same atoms of each slab alone, for up to three pairs of endings. The values are those of the pair with the highest work of separation less the cost of its two cuts, which is the potential's less what the bare slabs gain in DFT. Band edges are those of the unstrained bulk crystals in HSE06, plus any spin–orbit shift from r²SCAN in VASP, lined up by the atoms' potentials in each slab's middle, and followed to the interface along any field there.", "check_against_measurements": {"summary": "The valence offsets were compared with published measurements on 103 pairs, whatever face was measured, and the conduction offsets on 40, many of them derived from measured gaps. They were 0.91 and 0.93 eV off (root mean square). Half of the valence offsets were within 0.38 eV, but 19 missed by over 1 eV, and the worst by 3.9 eV. Sorted afterwards, those with a face that is said to be made neutral by a partly filled plane, or with a warning of a field, did no better than predicting no change, and those with a gap of over 6 eV were about 1.2 eV off. The work and the dipole are unchecked. About a fifth of the library was added after this comparison: most of its magnets, ordered alloys and semimetals, every crystal of over 24 atoms, and those with Pr, Nd or a noble gas.", "properties": {"valence offset": {"bar": "missed, with a mean error in a change of 0.92 eV, against a bar of 0.35 and 1.76 for predicting no change", "least_change_taken_as_resolved": "0.95 eV"}, "conduction offset": {"bar": "missed, with a mean error in a change of 0.70 eV, against a bar of 0.35 and 1.42 for predicting no change", "least_change_taken_as_resolved": "0.95 eV"}}}, "known_limit": "Our DFT code often warns that a k-mesh, which is shifted off Γ, lacks the crystal's symmetry. For 107 bulk crystals with that warning, the HSE06 gaps were within 0.1 eV of VASP's. Its effect on the slabs is untested.", "warnings": ["Nothing tests how far the two crystals would react in time, or whether this interface could be grown. Other faces, endings or oxygen contents can give very different values."], "caution": "Some of these results are doubtful; see the notes after them.", "substrate": {"formula": "KMgF3", "space_group": "Pm-3m", "lattice_lengths_A": [3.95, 3.95, 3.95], "face": "(100)", "cells_in_the_ending": 1, "outer_planes_before_relaxing": "MgF₂, KF at 2.0 Å", "on_the_relaxed_bare_face": "each element's outermost atom lies at a depth of 0.0 Å for F, 0.1 Å for Mg and 2.0 Å for K", "hse06_gap_eV": 9.8, "r2scan_rvv10_gap_without_spin_orbit_coupling_eV": 8.41, "spin_orbit_coupling_included": false, "bare_ionisation_energy_eV": 9.32, "bare_electron_affinity_eV": -0.47}, "film": {"formula": "Ca4As2O", "space_group": "I4/mmm", "lattice_lengths_A": [4.53, 4.53, 15.358], "face": "(001)", "cells_in_the_ending": 1, "outer_planes_before_relaxing": "Ca, As at 0.5 Å, Ca₂O at 2.6 Å", "on_the_relaxed_bare_face": "each element's outermost atom lies at a depth of 0.0 Å for Ca, 0.4 Å for As and 2.5 Å for O", "note": "The lattice lengths are the unstrained crystal's, and the bare levels the strained film's.", "hse06_gap_eV": 1.86, "r2scan_rvv10_gap_without_spin_orbit_coupling_eV": 1.55, "spin_orbit_coupling_included": true, "bare_ionisation_energy_eV": 3.68, "bare_electron_affinity_eV": 1.82}, "fit": "4 cells of Ca₄As₂O(001) on 5 of KMgF₃(100), with [100] along [012], in 78.0 Å² and 209 atoms; the film is strained by −2.5% and −2.5% in the plane and +1.4% along its normal", "values": {"valence_offset_eV": 6.37, "conduction_offset_eV": -1.57, "work_of_separation_J_per_m2": 0.59, "shortest_distance_across_A": 2.32, "interface_dipole_eV": 0.72, "alignment": "straddling (type I), with the lower conduction edge in Ca₄As₂O and the higher valence edge in Ca₄As₂O"}, "standard_errors": {}, "definitions": {"valence_offset_eV": "The film's valence edge less the substrate's.", "conduction_offset_eV": "The film's conduction edge less the substrate's.", "work_of_separation_J_per_m2": "The energy to part the interface into two relaxed slabs, with the film still strained.", "shortest_distance_across_A": "The shortest distance between an atom of the substrate and one of the film.", "interface_dipole_eV": "How far joining raises the film's levels against the substrate's, from where a common vacuum level puts them."}, "search": ["the learned potential PET-MAD, with D3's dispersion, relaxed 32 placings of 2 pairs of endings, and has a work of separation of 0.82 J/m² for this one", "KMgF₃ ends, before relaxing and in one cell of its face, in MgF₂, KF at 2.0 Å", "Ca₄As₂O ends, before relaxing and in one cell of its face, in Ca, As at 0.5 Å, Ca₂O at 2.6 Å"], "other_endings": ["in the same DFT with KMgF₃ ending in KF, MgF₂ at 2.0 Å, which ranks 0.23 J/m² behind: valence offset +6.18 eV, conduction offset −1.76 eV, dipole +1.75 eV and work of separation 0.36 J/m², with a bare ionisation energy of 8.10 eV for KMgF₃ and Ca–F nearest across (its joined cell's furthest atom, of F, moved 0.44 Å)"], "bonding": "shortest distance across 2.32 Å (Ca–F, the film's atom first); contacts within 1.17 times their covalent radii and 0.7 Å of both atoms' shortest: Ca–F 7.7 per nm² at 2.32–2.71 Å, As–Mg 2.6 per nm² at 2.90–2.93 Å, Ca–Mg 1.3 per nm² at 3.06 Å", "structure": {"cell_A": [[3.95, 7.9, 0.0], [-7.9, 3.95, 0.0], [0.0, 0.0, 56.0]], "symbols": "K F Mg F F K F Mg F F K F Mg F F K F Mg F F K F Mg F F K F Mg F F K F Mg F F K F Mg F F K F Mg F F K F Mg F F K F Mg F F K F Mg F F K F Mg F F K F Mg F F K F Mg F F K F Mg F F K F Mg F F K F Mg F F K F Mg F F K F Mg F F K F Mg F F K F Mg F F K F Mg F F K F Mg F F K F Mg F F Ca As Ca Ca O As Ca Ca As Ca Ca O As Ca Ca As Ca Ca O As Ca Ca As Ca Ca O As Ca Ca As Ca Ca O As Ca Ca As Ca Ca O As Ca Ca As Ca Ca O As Ca Ca As Ca Ca O As Ca Ca As Ca Ca O As Ca Ca As Ca Ca O As Ca Ca As Ca Ca O As Ca Ca As Ca Ca O As Ca", "substrate_atoms": 125, "positions_from_the_learned_potential_A": [[-3.95, 3.95, 7.52], [-1.98, 5.93, 7.45], [-1.98, 5.92, 9.43], [-3.95, 5.92, 9.44], [-1.98, 3.95, 9.44], [-3.95, 3.95, 11.43], [-1.98, 5.92, 11.42], [-1.98, 5.92, 13.41], [-3.95, 5.92, 13.41], [-1.98, 3.95, 13.41], [-3.95, 3.95, 15.38], [-1.98, 5.92, 15.38], [-1.98, 5.92, 17.36], [-3.95, 5.92, 17.36], [-1.98, 3.95, 17.36], [-3.95, 3.95, 19.33], [-1.98, 5.92, 19.33], [-1.97, 5.93, 21.3], [-3.94, 5.92, 21.31], [-1.96, 3.95, 21.36], [-3.9, 3.92, 23.26], [-1.99, 5.93, 23.34], [-2.1, 6.08, 25.3], [-4.01, 5.91, 25.19], [-1.95, 4.04, 25.64], [-3.95, 7.9, 7.52], [-1.98, 9.88, 7.45], [-1.98, 9.87, 9.43], [-3.95, 9.87, 9.44], [-1.98, 7.9, 9.44], [-3.95, 7.9, 11.43], [-1.98, 9.87, 11.42], [-1.98, 9.88, 13.41], [-3.95, 9.88, 13.41], [-1.98, 7.9, 13.41], [-3.95, 7.9, 15.38], [-1.98, 9.88, 15.38], [-1.98, 9.88, 17.36], [-3.95, 9.88, 17.36], [-1.98, 7.9, 17.36], [-3.95, 7.9, 19.33], [-1.98, 9.88, 19.33], [-1.97, 9.88, 21.31], [-3.96, 9.87, 21.38], [-1.97, 7.9, 21.35], [-3.92, 7.93, 23.27], [-1.97, 9.85, 23.33], [-1.88, 9.99, 25.3], [-3.93, 9.91, 25.67], [-1.82, 8.04, 25.31], [3.95, 7.9, 7.52], [-5.93, 5.93, 7.45], [-5.93, 5.92, 9.43], [-0.0, 1.97, 9.44], [-5.93, 3.95, 9.44], [3.95, 7.9, 11.43], [-5.93, 5.92, 11.42], [-5.92, 5.92, 13.41], [-0.0, 1.98, 13.41], [-5.92, 3.95, 13.41], [0.0, 0.0, 15.38], [-5.92, 5.92, 15.38], [-5.92, 5.92, 17.36], [-0.0, 1.98, 17.36], [-5.92, 3.95, 17.36], [0.0, 0.0, 19.33], [-5.92, 5.92, 19.33], [-5.92, 5.93, 21.24], [-0.01, 1.96, 21.34], [-5.93, 3.94, 21.35], [3.89, 7.84, 23.29], [-5.88, 6.05, 23.14], [-5.92, 5.85, 24.97], [0.08, 1.96, 25.08], [-5.94, 3.97, 25.04], [-0.0, 3.95, 7.52], [1.97, 5.93, 7.45], [1.97, 5.92, 9.43], [-0.0, 5.92, 9.44], [1.97, 3.95, 9.44], [-0.0, 3.95, 11.43], [1.97, 5.92, 11.42], [1.98, 5.92, 13.41], [0.0, 5.92, 13.41], [1.98, 3.95, 13.41], [-0.0, 3.95, 15.38], [1.98, 5.92, 15.38], [1.98, 5.92, 17.36], [0.0, 5.92, 17.36], [1.98, 3.95, 17.36], [-0.0, 3.95, 19.33], [1.98, 5.92, 19.33], [1.97, 5.91, 21.32], [0.0, 5.93, 21.38], [1.97, 3.97, 21.29], [-0.04, 3.97, 23.29], [1.98, 5.8, 23.48], [1.85, 5.75, 25.51], [-0.12, 6.06, 25.41], [-5.92, 7.68, 25.61], [-0.0, 7.9, 7.52], [-1.98, 1.98, 7.45], [-1.98, 1.97, 9.43], [-0.0, 9.87, 9.44], [1.97, 7.9, 9.44], [-0.0, 7.9, 11.43], [-1.98, 1.97, 11.42], [-1.98, 1.98, 13.41], [-0.0, 9.88, 13.41], [1.98, 7.9, 13.41], [-0.0, 7.9, 15.38], [-1.98, 1.98, 15.38], [-1.98, 1.98, 17.36], [-0.0, 9.88, 17.36], [1.98, 7.9, 17.36], [-0.0, 7.9, 19.33], [-1.98, 1.98, 19.33], [-1.97, 1.97, 21.32], [0.01, 9.87, 21.36], [1.97, 7.88, 21.4], [0.04, 7.89, 23.3], [-2.0, 1.99, 23.4], [-1.81, 1.92, 25.44], [0.12, 9.76, 25.45], [1.85, 7.79, 25.49], [-3.87, 10.3, 48.55], [-4.86, 3.38, 48.13], [-1.9, 9.31, 45.98], [-6.84, 4.37, 45.98], [-3.87, 10.3, 46.04], [-4.86, 3.39, 43.84], [-3.87, 10.3, 43.31], [-4.86, 3.39, 40.88], [-3.87, 10.3, 40.34], [-6.83, 4.37, 38.2], [-1.9, 9.31, 38.2], [-4.86, 3.39, 38.2], [-1.9, 4.37, 36.06], [-4.86, 3.39, 35.52], [-3.87, 10.3, 33.09], [-4.86, 3.39, 32.56], [-1.87, 9.27, 30.36], [-6.81, 4.38, 30.41], [-3.86, 10.32, 30.38], [-4.94, 3.33, 28.25], [-1.97, 4.25, 27.91], [-5.85, 6.35, 48.55], [-2.88, 7.33, 48.13], [-3.87, 5.36, 45.98], [-4.86, 8.32, 45.98], [-5.85, 6.35, 46.04], [-2.88, 7.34, 43.84], [-5.85, 6.35, 43.31], [-2.88, 7.34, 40.88], [-5.84, 6.35, 40.34], [-4.86, 8.32, 38.2], [-3.87, 5.36, 38.2], [-2.88, 7.34, 38.2], [0.08, 8.32, 36.06], [-2.88, 7.34, 35.52], [-5.85, 6.35, 33.09], [-2.88, 7.34, 32.56], [-3.87, 5.36, 30.44], [-4.84, 8.35, 30.5], [-5.84, 6.38, 30.28], [-2.8, 7.23, 28.27], [0.02, 8.05, 27.13], [0.08, 8.33, 48.55], [-0.91, 1.41, 48.13], [2.05, 7.34, 45.98], [-2.89, 2.4, 45.98], [0.08, 8.32, 46.04], [-0.91, 1.41, 43.84], [0.08, 8.32, 43.31], [-0.91, 1.41, 40.88], [0.08, 8.32, 40.34], [-2.88, 2.4, 38.2], [2.05, 7.34, 38.2], [-0.91, 1.41, 38.2], [-5.85, 6.35, 36.06], [-0.91, 1.41, 35.52], [0.08, 8.32, 33.09], [-0.91, 1.41, 32.56], [2.04, 7.39, 30.42], [-2.95, 2.37, 30.4], [0.07, 8.31, 30.78], [-0.98, 1.46, 28.24], [-5.77, 6.57, 27.91], [-1.9, 4.38, 48.55], [1.07, 5.36, 48.13], [0.08, 3.39, 45.98], [-0.91, 6.35, 45.98], [-1.9, 4.37, 46.04], [1.07, 5.36, 43.84], [-1.9, 4.37, 43.31], [1.07, 5.36, 40.88], [-1.89, 4.37, 40.34], [-0.91, 6.35, 38.2], [0.08, 3.39, 38.2], [1.07, 5.36, 38.2], [-3.87, 10.3, 36.06], [1.07, 5.36, 35.52], [-1.9, 4.37, 33.09], [1.07, 5.36, 32.56], [0.06, 3.37, 30.46], [-0.88, 6.35, 30.41], [-1.9, 4.35, 30.39], [1.15, 5.44, 28.32], [-3.88, 10.39, 27.9]], "relaxed_positions_A": [[-3.95, 3.95, 7.52], [-1.98, 5.93, 7.45], [-1.98, 5.92, 9.43], [-3.95, 5.92, 9.44], [-1.98, 3.95, 9.44], [-3.95, 3.95, 11.43], [-1.98, 5.92, 11.42], [-1.98, 5.92, 13.41], [-3.95, 5.92, 13.41], [-1.98, 3.95, 13.41], [-3.95, 3.95, 15.38], [-1.98, 5.92, 15.38], [-1.98, 5.92, 17.36], [-3.95, 5.92, 17.36], [-1.98, 3.95, 17.36], [-3.95, 3.95, 19.33], [-1.98, 5.92, 19.33], [-1.98, 5.93, 21.32], [-3.94, 5.92, 21.27], [-1.96, 3.95, 21.34], [-3.87, 3.91, 23.3], [-2.0, 5.92, 23.31], [-2.08, 6.08, 25.29], [-4.0, 5.9, 25.14], [-1.96, 4.02, 25.61], [-3.95, 7.9, 7.52], [-1.98, 9.88, 7.45], [-1.98, 9.87, 9.43], [-3.95, 9.87, 9.44], [-1.98, 7.9, 9.44], [-3.95, 7.9, 11.43], [-1.98, 9.87, 11.42], [-1.98, 9.88, 13.41], [-3.95, 9.88, 13.41], [-1.98, 7.9, 13.41], [-3.95, 7.9, 15.38], [-1.98, 9.88, 15.38], [-1.98, 9.88, 17.36], [-3.95, 9.88, 17.36], [-1.98, 7.9, 17.36], [-3.95, 7.9, 19.33], [-1.98, 9.88, 19.33], [-1.97, 9.87, 21.33], [-3.96, 9.87, 21.35], [-1.97, 7.9, 21.31], [-3.92, 7.94, 23.33], [-1.97, 9.83, 23.32], [-1.88, 9.98, 25.31], [-3.94, 9.93, 25.63], [-1.82, 8.02, 25.26], [3.95, 7.9, 7.52], [-5.93, 5.93, 7.45], [-5.93, 5.92, 9.43], [-0.0, 1.97, 9.44], [-5.93, 3.95, 9.44], [3.95, 7.9, 11.43], [-5.93, 5.92, 11.42], [-5.92, 5.92, 13.41], [0.0, 1.98, 13.41], [-5.92, 3.95, 13.41], [0.0, 0.0, 15.38], [-5.92, 5.92, 15.38], [-5.92, 5.92, 17.36], [0.0, 1.98, 17.36], [-5.92, 3.95, 17.36], [0.0, 0.0, 19.33], [-5.92, 5.92, 19.33], [-5.92, 5.93, 21.26], [-0.01, 1.95, 21.31], [-5.92, 3.94, 21.32], [3.86, 7.81, 23.33], [-5.88, 6.07, 23.14], [-5.91, 5.83, 24.98], [0.07, 1.93, 25.03], [-5.92, 3.94, 24.95], [-0.0, 3.95, 7.52], [1.97, 5.93, 7.45], [1.97, 5.92, 9.43], [-0.0, 5.92, 9.44], [1.97, 3.95, 9.44], [-0.0, 3.95, 11.43], [1.97, 5.92, 11.42], [1.98, 5.92, 13.41], [0.0, 5.92, 13.41], [1.98, 3.95, 13.41], [0.0, 3.95, 15.38], [1.98, 5.92, 15.38], [1.98, 5.92, 17.36], [0.0, 5.92, 17.36], [1.98, 3.95, 17.36], [0.0, 3.95, 19.33], [1.98, 5.92, 19.33], [1.97, 5.9, 21.35], [0.0, 5.93, 21.36], [1.97, 3.96, 21.25], [-0.05, 3.97, 23.34], [2.0, 5.8, 23.44], [1.83, 5.75, 25.52], [-0.12, 6.0, 25.28], [-5.92, 7.69, 25.54], [-0.0, 7.9, 7.52], [-1.98, 1.98, 7.45], [-1.98, 1.97, 9.43], [-0.0, 9.87, 9.44], [1.97, 7.9, 9.44], [-0.0, 7.9, 11.43], [-1.98, 1.97, 11.42], [-1.98, 1.98, 13.41], [0.0, 9.88, 13.41], [1.98, 7.9, 13.41], [0.0, 7.9, 15.38], [-1.98, 1.98, 15.38], [-1.98, 1.98, 17.36], [0.0, 9.88, 17.36], [1.98, 7.9, 17.36], [0.0, 7.9, 19.33], [-1.98, 1.98, 19.33], [-1.97, 1.97, 21.35], [0.01, 9.87, 21.33], [1.97, 7.88, 21.38], [0.04, 7.89, 23.33], [-2.0, 1.99, 23.38], [-1.81, 1.92, 25.46], [0.12, 9.75, 25.43], [1.83, 7.79, 25.45], [-3.89, 10.34, 48.57], [-4.88, 3.42, 48.15], [-1.92, 9.35, 46.01], [-6.86, 4.41, 46.0], [-3.89, 10.34, 46.06], [-4.88, 3.42, 43.86], [-3.89, 10.34, 43.33], [-4.88, 3.43, 40.9], [-3.89, 10.34, 40.37], [-6.85, 4.41, 38.22], [-1.92, 9.35, 38.23], [-4.88, 3.43, 38.22], [-1.92, 4.41, 36.08], [-4.88, 3.43, 35.55], [-3.89, 10.34, 33.12], [-4.88, 3.43, 32.58], [-1.89, 9.31, 30.37], [-6.83, 4.41, 30.43], [-3.88, 10.35, 30.39], [-4.96, 3.39, 28.23], [-1.98, 4.29, 27.92], [-5.87, 6.39, 48.57], [-2.9, 7.37, 48.15], [-3.89, 5.4, 46.01], [-4.88, 8.36, 46.0], [-5.87, 6.39, 46.06], [-2.9, 7.37, 43.86], [-5.87, 6.39, 43.33], [-2.9, 7.38, 40.9], [-5.86, 6.39, 40.37], [-4.88, 8.36, 38.22], [-3.89, 5.4, 38.23], [-2.9, 7.38, 38.22], [0.06, 8.36, 36.08], [-2.9, 7.38, 35.55], [-5.87, 6.39, 33.12], [-2.9, 7.38, 32.58], [-3.88, 5.4, 30.45], [-4.86, 8.39, 30.52], [-5.86, 6.42, 30.29], [-2.82, 7.28, 28.26], [0.04, 8.12, 27.23], [0.06, 8.37, 48.57], [-0.93, 1.45, 48.15], [2.03, 7.38, 46.01], [-2.9, 2.44, 46.0], [0.06, 8.36, 46.06], [-0.93, 1.45, 43.86], [0.06, 8.36, 43.33], [-0.93, 1.45, 40.9], [0.06, 8.36, 40.37], [-2.9, 2.44, 38.22], [2.03, 7.38, 38.23], [-0.93, 1.45, 38.22], [-5.87, 6.39, 36.08], [-0.93, 1.45, 35.55], [0.06, 8.36, 33.12], [-0.93, 1.45, 32.58], [2.02, 7.42, 30.44], [-2.96, 2.41, 30.42], [0.05, 8.35, 30.78], [-1.0, 1.49, 28.25], [-5.79, 6.61, 27.93], [-1.92, 4.42, 48.57], [1.05, 5.4, 48.15], [0.06, 3.43, 46.01], [-0.93, 6.39, 46.0], [-1.92, 4.41, 46.06], [1.05, 5.4, 43.86], [-1.92, 4.41, 43.33], [1.05, 5.4, 40.9], [-1.91, 4.41, 40.37], [-0.93, 6.39, 38.22], [0.06, 3.43, 38.23], [1.05, 5.4, 38.22], [-3.89, 10.34, 36.08], [1.05, 5.4, 35.55], [-1.92, 4.41, 33.12], [1.05, 5.4, 32.58], [0.04, 3.41, 30.47], [-0.9, 6.4, 30.42], [-1.92, 4.39, 30.39], [1.12, 5.47, 28.31], [-3.9, 10.42, 27.9]], "largest_force_eV_per_A": 0.018}, "notes_on_the_results": {"warnings": ["The crystals have begun to react or mix, and the values include that. These atoms have lost at least half of their shortest bonds to their own crystal, and are bonded to the other: 1 Ca of Ca₄As₂O (from O to F)."]}, "run_times": ["structure search with the learned potential PET-MAD and D3 (209 atoms): 347 s on 16 vCPUs (AMD EPYC).", "r²SCAN+rVV10 potentials and edges of a bulk crystal in our DFT code, 2 runs (5 to 7 atoms): 4 to 5 s each on 16 vCPUs (AMD EPYC).", "HSE06 band edges of a bulk crystal in our DFT code, 2 runs (5 to 7 atoms): 8 to 9 s each on 16 vCPUs (AMD EPYC, Intel Xeon).", "r²SCAN+rVV10 relaxation of a slab in our DFT code (209 atoms): 2,373 s on 16 vCPUs (Intel Xeon).", "r²SCAN+rVV10 single point of a slab in our DFT code, 2 runs (209 atoms): 229 to 353 s each on 60 vCPUs (AMD EPYC, Intel Xeon).", "r²SCAN+rVV10 relaxation of a slab in our DFT code, 4 runs (84 to 209 atoms): 50 to 1,448 s each on 16 vCPUs (AMD EPYC, Intel Xeon).", "r²SCAN+rVV10 single point of a slab in our DFT code, 3 runs (84 to 125 atoms): 123 to 187 s each on 16 vCPUs (AMD EPYC, Intel Xeon)."]}